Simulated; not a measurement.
{"material": "Pnma AgTe(100) on Pmn2₁ Te₂SO₇(010)", "family": "junctions of semiconductors and insulators", "design": {"substrate": "Te2SO7", "film": "AgTe", "fit": 1}, "method": "Our DFT code. r²SCAN+rVV10 with PAW at 480 eV and a dipole correction, on two stoichiometric slabs that meet at one interface, in vacuum. A metal's slab is about 12 Å thick, and another's about 18 to 22 Å, or less in the densest crystals. The learned potential PET-MAD, with D3, thins the strained film, relaxes each slab's far face, and searches the placings of a few stored endings. It moves a magnetic metal, and some other magnets, only as a whole, and those thin as a usual metal does. For up to three pairs of endings, DFT then relaxes up to 6 Å on each side of the interface, with the rest of the film rigid, and the same atoms of each slab alone. The values are those of the pair with the highest work of separation less the cost of its two cuts, which is the potential's less what the bare slabs gain in DFT. Band edges are the unstrained bulk crystals' in HSE06, plus spin–orbit shifts from r²SCAN in VASP where an element is as heavy as Cu (in a magnet, only with Se, Br, Te or I). They are lined up by the atoms' potentials in each slab's middle, and followed to the interface along any field there. Where a metal's carriers enter r²SCAN's own bands, they are read just behind the relaxed atoms. The crystals were relaxed once beforehand in VASP's r²SCAN+rVV10, and PET-MAD ranked their faces.", "check_against_measurements": {"summary": "The valence offsets were compared with published measurements on 103 pairs, whatever face was measured, and the conduction offsets on 40, many of them derived from measured gaps. They were 0.91 and 0.93 eV off (root mean square). Half of the valence offsets were within 0.38 eV, but 19 missed by over 1 eV, and the worst by 3.9 eV. Sorted afterwards, those with a face that is said to be made neutral by a partly filled plane, or with a warning of a field, did no better than predicting no change, and those with a gap of over 6 eV were about 1.2 eV off. The work and the dipole are unchecked. About a fifth of the library was added after this comparison: most of its magnets, ordered alloys and semimetals, every crystal of over 24 atoms, and those with Pr, Nd or a noble gas.", "properties": {"valence offset": {"bar": "missed, with a mean error in a change of 0.92 eV, against a bar of 0.35 and 1.76 for predicting no change", "least_change_taken_as_resolved": "0.95 eV"}, "conduction offset": {"bar": "missed, with a mean error in a change of 0.70 eV, against a bar of 0.35 and 1.42 for predicting no change", "least_change_taken_as_resolved": "0.95 eV"}}}, "no_result": "The band edges of bulk AgTe couldn't be calculated, so no DFT was run on the interface. The electrons did not reach self-consistency.", "run_times": ["structure search with the learned potential PET-MAD and D3 (108 atoms): 242 s on 16 vCPUs (Intel Xeon).", "r²SCAN+rVV10 potentials and edges of a bulk crystal in our DFT code, 2 runs (20 to 32 atoms): 8 to 20 s each on 16 vCPUs (AMD EPYC).", "HSE06 band edges of a bulk crystal in our DFT code (20 atoms): 12 s on 16 vCPUs (Intel Xeon).", "HSE06 band edges of a bulk crystal in our DFT code (32 atoms): 47 s on 60 vCPUs (Intel Xeon)."]}